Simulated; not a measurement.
{"material": "Cmcm Pd₃S(110) on P-43m Cu₃VSe₄(110)", "family": "metals on semiconductors and insulators", "design": {"substrate": "Cu3VSe4", "film": "Pd3S", "fit": 1}, "method": "One abrupt interface between two stoichiometric slabs in vacuum, at 0 K, with the film strained to the substrate. Indices are on the axes of each space group's standard setting. Each crystal was relaxed beforehand in r²SCAN+rVV10 in VASP. The learned potential PET-MAD ranked its faces and endings, and with D3 chose the arrangement, and but for magnetic metals and some other magnets set the film's thinning and inner displacements and each slab's far face, which DFT holds as they are. r²SCAN+rVV10 in our DFT code (PAW, 480 eV, dipole correction) relaxed up to 6 Å on each side of the interface, and the same atoms of each slab alone, for up to three pairs of endings. The values are those of the pair with the highest work of separation less the cost of its two cuts, which is the potential's less what the bare slabs gain in DFT. Band edges are those of the unstrained bulk crystals in HSE06, plus any spin–orbit shift from r²SCAN in VASP, lined up by the atoms' potentials in each slab's middle, and followed to the interface along any field there.", "check_against_measurements": {"summary": "The barriers were compared with published measurements on 249 pairs, whatever face was measured and with a pair's two barriers related by its measured gap, and were 0.45 eV off for electrons and 0.53 for holes (root mean square), with the largest misses on wide gaps. Their differences between two substrates under one metal beat predicting none, though for electrons only narrowly without the gaps of over 5 eV, but those between two metals on one substrate didn't: they were 0.44 eV off against 0.38, though 70% of those measured at 0.2 eV or more had the right sign. The works were compared with those of 62 pairs, mostly from liquid drops on ceramics or glass and then raised by 28% (the median by which the solid metals' calculated surface energies exceed their liquids' measured surface tensions), and were 0.76 J/m² too high on average, most of all on nitrides, SiC and diamond, and their differences were worse than predicting none (1.04 against 0.54 J/m²). The dipole is unchecked. Where two metals' barriers were calculated to differ by 0.65 eV or more, the measured difference was typically a third of that, so a ranking of metals is the calculation's, and may not hold in real contacts. The 25 electron barriers that were calculated at 0.6 eV or less, with 1.5 eV or more for holes, were 0.5 eV too low on average. About a fifth of the library was added after this comparison: most of its magnets, ordered alloys and semimetals, every crystal of over 24 atoms, and those with Pr, Nd or a noble gas. Eleven electron barriers with those metals, seven of them Cr's, were then 0.77 eV off, or 0.43 without Cr on BN, which was 2.2 eV too low. Three more were stopped unfinished.", "properties": {"electron barrier": {"bar": "missed, with an error in a change of substrate of 0.63 eV, against a bar of 0.40 and 1.31 for predicting no change", "least_change_taken_as_resolved": "0.65 eV"}, "hole barrier": {"bar": "missed, with an error in a change of substrate of 0.80 eV, against a bar of 0.40 and 1.71 for predicting no change", "least_change_taken_as_resolved": "0.8 eV"}}, "failed": {"a barrier's change between two metals on one substrate": "an error of 0.44 eV, against a bar of 0.40 and 0.38 for predicting no change", "work of separation": "an error in a change of 1.04 J/m², against a bar of 0.45 and 0.54 for predicting no change"}}, "warnings": ["Nothing tests how far the two crystals would react in time, or whether this interface could be grown. Other faces, endings or oxygen contents can give very different values."], "caution": "Some of these results are doubtful; see the notes after them.", "substrate": {"formula": "Cu3VSe4", "space_group": "P-43m", "lattice_lengths_A": [5.546, 5.546, 5.546], "face": "(110)", "cells_in_the_ending": 1, "outer_planes_before_relaxing": "CuSe, CuVSe₂ at 2.0 Å (the cut goes through a plane of Cu₂Se₂, and leaves it partly filled, with CuSe)", "on_the_relaxed_bare_face": "each element's outermost atom lies at a depth of 0.0 Å for Se, 1.8 Å for V and 1.9 Å for Cu", "hse06_gap_eV": 1.7, "r2scan_rvv10_gap_without_spin_orbit_coupling_eV": 0.99, "spin_orbit_coupling_included": true, "bare_ionisation_energy_eV": 6.44, "bare_electron_affinity_eV": 4.75}, "film": {"formula": "Pd3S", "space_group": "Cmcm", "lattice_lengths_A": [7.367, 5.358, 6.299], "face": "(110)", "cells_in_the_ending": 1, "outer_planes_before_relaxing": "Pd, Pd at 0.3 Å, S at 1.0 Å, Pd at 1.7 Å", "on_the_relaxed_bare_face": "each element's outermost atom lies at a depth of 0.0 Å for Pd and 0.2 Å for S", "note": "The lattice lengths are the unstrained crystal's, and the bare levels the strained film's.", "bare_work_function_eV": 4.97}, "fit": "3 cells of Pd₃S(110) on 2 of Cu₃VSe₄(110), with [1-1-2] along [1-10], in 87.0 Å² and 168 atoms; the film is strained by +1.7% and −0.6% in the plane and −0.2% along its normal", "values": {"electron_barrier_eV": 0.87, "hole_barrier_eV": 0.83, "work_of_separation_J_per_m2": 1.65, "shortest_distance_across_A": 2.38, "interface_dipole_eV": -0.65}, "standard_errors": {}, "definitions": {"electron_barrier_eV": "The substrate's conduction edge less the Fermi level.", "hole_barrier_eV": "The Fermi level less the substrate's valence edge.", "work_of_separation_J_per_m2": "The energy to part the interface into two relaxed slabs, with the film still strained.", "shortest_distance_across_A": "The shortest distance between an atom of the substrate and one of the film.", "interface_dipole_eV": "How far joining raises the film's levels against the substrate's, from where a common vacuum level puts them."}, "search": ["the learned potential PET-MAD, with D3's dispersion, relaxed 96 placings of 3 pairs of endings, and has a work of separation of 1.72 J/m² for this one", "Cu₃VSe₄ ends, before relaxing and in one cell of its face, in CuSe, CuVSe₂ at 2.0 Å (the cut goes through a plane of Cu₂Se₂, and leaves it partly filled, with CuSe)", "Pd₃S ends, before relaxing and in one cell of its face, in Pd, Pd at 0.3 Å, S at 1.0 Å, Pd at 1.7 Å"], "other_endings": ["in the same DFT with Pd₃S ending in Pd, S at 0.6 Å, Pd at 1.3 Å, Pd₂ at 2.0 Å, which ranks 0.35 J/m² behind: electron barrier 0.95 eV, hole barrier 0.75 eV, dipole −0.85 eV and work of separation 1.21 J/m², with a bare work function of 4.84 eV for Pd₃S and S–Cu nearest across (its joined cell's furthest atom, of S, moved 1.98 Å; less sure, for a rearranged joined cell, a rearranged bare slab and the start of a reaction or of mixing)", "in the same DFT with Pd₃S ending in S, Pd at 0.7 Å, Pd₂ at 1.3 Å, Pd at 2.0 Å, which ranks 0.75 J/m² behind: electron barrier 1.10 eV, hole barrier 0.60 eV, dipole −0.35 eV and work of separation 0.94 J/m², with a bare work function of 5.50 eV for Pd₃S and S–Cu nearest across (its joined cell's furthest atom, of Cu, moved 1.77 Å; less sure, for a rearranged joined cell, a rearranged bare slab and the start of a reaction or of mixing)"], "bonding": "shortest distance across 2.38 Å (S–Cu, the film's atom first); contacts within 1.17 times their covalent radii and 0.7 Å of both atoms' shortest: S–Cu 1.1 per nm² at 2.38 Å, Pd–Se 12.6 per nm² at 2.43–2.80 Å, Pd–Cu 11.5 per nm² at 2.50–2.77 Å, Pd–V 2.3 per nm² at 2.78–2.97 Å", "structure": {"cell_A": [[0.0, 7.844, 0.0], [-11.093, 0.0, 0.0], [0.0, 0.0, 50.4]], "symbols": "Cu Se Cu V Se Se Se Cu Cu Se Cu V Se Se Se Cu Cu Se Cu V Se Se Se Cu Cu Se Cu V Se Se Se Cu Cu Se Cu V Se Se Se Cu Cu Se Cu V Se Se Se Cu Cu Se Cu V Se Se Se Cu Cu Se Cu V Se Se Se Cu Cu Se Cu V Se Se Se Cu Cu Se Cu V Se Se Se Cu Cu Se Cu V Se Se Se Cu Cu Se Cu V Se Se Se Cu S Pd Pd Pd Pd S Pd Pd S Pd Pd Pd Pd S Pd Pd S Pd Pd Pd Pd S Pd Pd S Pd Pd Pd Pd S Pd Pd S Pd Pd Pd Pd S Pd Pd S Pd Pd Pd Pd S Pd Pd S Pd Pd Pd Pd S Pd Pd S Pd Pd Pd Pd S Pd Pd S Pd Pd Pd Pd S Pd Pd", "substrate_atoms": 96, "positions_from_the_learned_potential_A": [[-2.46, 2.01, 7.64], [-1.44, 0.02, 7.18], [-5.55, 0.0, 9.08], [-2.79, 7.82, 9.11], [-4.17, 1.98, 9.16], [-4.08, 5.95, 9.03], [-1.42, 7.82, 11.02], [-2.81, 5.87, 11.05], [-2.75, 1.95, 11.08], [-1.42, 3.93, 11.12], [-5.55, 3.92, 13.03], [-2.77, 3.92, 13.03], [-4.13, 5.84, 13.03], [-4.13, 2.0, 13.03], [-1.42, 3.92, 14.95], [-2.77, 1.96, 14.99], [-2.77, 5.88, 14.99], [-1.42, 0.0, 15.03], [-5.55, 0.0, 16.95], [-2.77, 0.0, 16.95], [-4.13, 1.92, 16.95], [-4.13, 5.92, 16.95], [-1.42, 0.0, 18.87], [-2.77, 5.88, 18.91], [-2.77, 1.96, 18.91], [-1.42, 3.92, 18.95], [-5.55, 3.92, 20.88], [-2.77, 3.92, 20.88], [-4.13, 5.84, 20.88], [-4.13, 2.0, 20.88], [-1.42, 3.92, 22.8], [-2.77, 1.96, 22.84], [-2.77, 5.88, 22.84], [-1.42, 0.0, 22.88], [-5.55, 0.0, 24.8], [-2.77, 0.0, 24.8], [-4.13, 1.92, 24.8], [-4.13, 5.92, 24.8], [-1.42, 7.83, 26.72], [-2.77, 5.87, 26.77], [-2.85, 1.9, 26.8], [-1.53, 3.86, 26.76], [-5.59, 3.93, 28.76], [-2.8, 3.85, 28.75], [-4.11, 5.84, 28.72], [-4.21, 1.94, 28.77], [-1.27, 3.54, 30.5], [-4.06, 7.17, 30.64], [-8.0, 2.01, 7.64], [-6.98, 0.02, 7.18], [-0.0, 0.0, 9.08], [-8.33, 7.82, 9.11], [-9.72, 1.98, 9.16], [-9.63, 5.95, 9.03], [-6.97, 7.82, 11.02], [-8.36, 5.87, 11.05], [-8.3, 1.95, 11.08], [-6.96, 3.93, 11.12], [0.0, 3.92, 13.03], [-8.32, 3.92, 13.03], [-9.68, 5.84, 13.03], [-9.68, 2.0, 13.03], [-6.96, 3.92, 14.95], [-8.32, 1.96, 14.99], [-8.32, 5.88, 14.99], [-6.96, 0.0, 15.03], [0.0, 0.0, 16.95], [-8.32, 0.0, 16.95], [-9.68, 1.92, 16.95], [-9.68, 5.92, 16.95], [-6.96, 0.0, 18.87], [-8.32, 5.88, 18.91], [-8.32, 1.96, 18.91], [-6.96, 3.92, 18.95], [0.0, 3.92, 20.88], [-8.32, 3.92, 20.88], [-9.68, 5.84, 20.88], [-9.68, 2.0, 20.88], [-6.96, 3.92, 22.8], [-8.32, 1.96, 22.84], [-8.32, 5.88, 22.84], [-6.96, 0.0, 22.88], [0.0, 0.0, 24.8], [-8.32, 0.0, 24.8], [-9.68, 1.92, 24.8], [-9.68, 5.92, 24.8], [-6.95, 7.84, 26.72], [-8.27, 5.88, 26.7], [-8.29, 1.96, 26.77], [-6.94, 3.92, 26.8], [-11.07, 3.75, 28.5], [-8.42, 4.0, 28.61], [-9.88, 5.83, 28.45], [-9.53, 1.93, 28.84], [-7.27, 4.49, 30.59], [-9.45, 6.31, 30.76], [-8.72, 5.19, 43.22], [-0.39, 7.14, 42.48], [-6.93, 4.52, 41.94], [-8.75, 7.1, 41.93], [-9.75, 4.45, 41.34], [-1.53, 6.35, 40.65], [-10.81, 7.64, 39.91], [-7.94, 5.74, 39.6], [-9.82, 4.41, 38.97], [-1.59, 6.3, 38.31], [-8.1, 3.66, 37.63], [-9.95, 6.28, 37.63], [-10.9, 3.64, 36.97], [-10.12, 0.28, 36.24], [-0.92, 6.81, 35.62], [-9.13, 4.96, 35.35], [-10.94, 3.63, 34.63], [-10.35, 0.26, 33.86], [-9.19, 2.72, 33.54], [-11.06, 5.43, 33.23], [-8.22, 5.2, 32.78], [-0.12, 7.37, 31.76], [-1.97, 5.8, 31.28], [-9.85, 3.76, 31.07], [-5.02, 7.8, 43.22], [-7.79, 1.91, 42.48], [-3.23, 7.13, 41.94], [-5.05, 1.87, 41.93], [-6.05, 7.07, 41.34], [-8.93, 1.12, 40.65], [-7.11, 2.41, 39.91], [-4.24, 0.51, 39.6], [-6.12, 7.02, 38.97], [-8.98, 1.07, 38.31], [-4.4, 6.28, 37.63], [-6.25, 1.05, 37.63], [-7.2, 6.26, 36.97], [-6.4, 2.91, 36.27], [-8.24, 1.52, 35.72], [-5.42, 7.64, 35.32], [-7.33, 6.26, 34.72], [-6.42, 2.83, 33.97], [-5.57, 5.61, 33.42], [-7.59, 0.23, 33.4], [-4.89, 0.53, 32.64], [-6.89, 1.21, 31.43], [-9.24, 0.99, 31.25], [-6.76, 6.86, 30.91], [-1.32, 2.57, 43.22], [-4.09, 4.52, 42.48], [-10.62, 1.9, 41.94], [-1.35, 4.48, 41.93], [-2.35, 1.84, 41.34], [-5.23, 3.73, 40.65], [-3.42, 5.02, 39.91], [-0.54, 3.12, 39.6], [-2.43, 1.8, 38.97], [-5.29, 3.69, 38.31], [-0.71, 1.05, 37.63], [-2.55, 3.66, 37.63], [-3.5, 1.03, 36.97], [-2.69, 5.52, 36.32], [-4.6, 4.23, 35.67], [-1.58, 2.19, 35.3], [-3.5, 0.92, 34.62], [-2.74, 5.49, 34.01], [-2.03, 0.15, 33.04], [-3.59, 2.89, 33.46], [-0.85, 2.69, 32.72], [-3.92, 4.76, 32.11], [-5.45, 3.05, 31.39], [-2.97, 1.72, 30.89]], "relaxed_positions_A": [[-2.46, 2.01, 7.64], [-1.44, 0.02, 7.18], [-5.55, 0.0, 9.08], [-2.79, 7.82, 9.11], [-4.17, 1.98, 9.16], [-4.08, 5.95, 9.03], [-1.42, 7.82, 11.02], [-2.81, 5.87, 11.05], [-2.75, 1.95, 11.08], [-1.42, 3.93, 11.12], [-5.55, 3.92, 13.03], [-2.77, 3.92, 13.03], [-4.13, 5.84, 13.03], [-4.13, 2.0, 13.03], [-1.42, 3.92, 14.95], [-2.77, 1.96, 14.99], [-2.77, 5.88, 14.99], [-1.42, 0.0, 15.03], [-5.55, 0.0, 16.95], [-2.77, 0.0, 16.95], [-4.13, 1.92, 16.95], [-4.13, 5.92, 16.95], [-1.42, 0.0, 18.87], [-2.77, 5.88, 18.91], [-2.77, 1.96, 18.91], [-1.42, 3.92, 18.95], [-5.55, 3.92, 20.88], [-2.77, 3.92, 20.88], [-4.13, 5.84, 20.88], [-4.13, 2.0, 20.88], [-1.42, 3.92, 22.8], [-2.77, 1.96, 22.84], [-2.77, 5.88, 22.84], [-1.42, 0.0, 22.88], [-5.55, 0.0, 24.8], [-2.77, 0.0, 24.8], [-4.13, 1.92, 24.8], [-4.13, 5.92, 24.8], [-1.42, 7.81, 26.72], [-2.76, 5.84, 26.74], [-2.85, 1.87, 26.8], [-1.51, 3.82, 26.74], [-5.57, 3.89, 28.75], [-2.79, 3.81, 28.75], [-4.1, 5.8, 28.7], [-4.22, 1.89, 28.77], [-1.31, 3.68, 30.53], [-4.1, 7.38, 30.4], [-8.0, 2.01, 7.64], [-6.98, 0.02, 7.18], [-0.0, 0.0, 9.08], [-8.33, 7.82, 9.11], [-9.72, 1.98, 9.16], [-9.63, 5.95, 9.03], [-6.97, 7.82, 11.02], [-8.36, 5.87, 11.05], [-8.3, 1.95, 11.08], [-6.96, 3.93, 11.12], [0.0, 3.92, 13.03], [-8.32, 3.92, 13.03], [-9.68, 5.84, 13.03], [-9.68, 2.0, 13.03], [-6.96, 3.92, 14.95], [-8.32, 1.96, 14.99], [-8.32, 5.88, 14.99], [-6.96, 0.0, 15.03], [0.0, 0.0, 16.95], [-8.32, 0.0, 16.95], [-9.68, 1.92, 16.95], [-9.68, 5.92, 16.95], [-6.96, 0.0, 18.87], [-8.32, 5.88, 18.91], [-8.32, 1.96, 18.91], [-6.96, 3.92, 18.95], [0.0, 3.92, 20.88], [-8.32, 3.92, 20.88], [-9.68, 5.84, 20.88], [-9.68, 2.0, 20.88], [-6.96, 3.92, 22.8], [-8.32, 1.96, 22.84], [-8.32, 5.88, 22.84], [-6.96, 0.0, 22.88], [0.0, 0.0, 24.8], [-8.32, 0.0, 24.8], [-9.68, 1.92, 24.8], [-9.68, 5.92, 24.8], [-6.95, 7.85, 26.72], [-8.28, 5.9, 26.7], [-8.29, 1.97, 26.77], [-6.94, 3.94, 26.81], [-11.08, 3.76, 28.53], [-8.45, 4.07, 28.65], [-9.94, 5.87, 28.41], [-9.52, 1.96, 28.86], [-7.24, 4.56, 30.58], [-9.38, 6.24, 30.67], [-8.73, 5.16, 43.22], [-0.41, 7.11, 42.48], [-6.94, 4.49, 41.94], [-8.76, 7.07, 41.93], [-9.76, 4.43, 41.34], [-1.55, 6.32, 40.65], [-10.83, 7.61, 39.91], [-7.95, 5.71, 39.6], [-9.84, 4.38, 38.98], [-1.6, 6.28, 38.31], [-8.12, 3.64, 37.63], [-9.96, 6.25, 37.63], [-10.91, 3.62, 36.97], [-10.11, 0.27, 36.28], [-0.86, 6.8, 35.62], [-9.15, 4.94, 35.33], [-10.92, 3.6, 34.62], [-10.25, 0.25, 33.86], [-9.17, 2.71, 33.5], [-11.07, 5.44, 33.21], [-8.24, 5.19, 32.75], [-0.09, 7.34, 31.77], [-2.07, 5.96, 31.28], [-9.85, 3.71, 31.02], [-5.04, 7.78, 43.22], [-7.8, 1.88, 42.48], [-3.24, 7.11, 41.94], [-5.06, 1.84, 41.93], [-6.07, 7.04, 41.34], [-8.94, 1.09, 40.65], [-7.13, 2.38, 39.91], [-4.25, 0.48, 39.6], [-6.14, 7.0, 38.98], [-9.0, 1.05, 38.31], [-4.42, 6.25, 37.63], [-6.26, 1.02, 37.63], [-7.21, 6.23, 36.97], [-6.38, 2.91, 36.29], [-8.23, 1.52, 35.7], [-5.4, 7.59, 35.32], [-7.35, 6.27, 34.72], [-6.4, 2.83, 33.96], [-5.58, 5.57, 33.42], [-7.51, 0.24, 33.4], [-4.81, 0.44, 32.62], [-6.91, 1.29, 31.5], [-9.25, 0.93, 31.22], [-6.72, 6.94, 30.92], [-1.34, 2.55, 43.22], [-4.11, 4.5, 42.48], [-10.64, 1.88, 41.94], [-1.37, 4.46, 41.93], [-2.37, 1.81, 41.34], [-5.25, 3.71, 40.65], [-3.43, 5.0, 39.91], [-0.56, 3.1, 39.6], [-2.44, 1.77, 38.98], [-5.3, 3.66, 38.31], [-0.72, 1.02, 37.63], [-2.57, 3.64, 37.63], [-3.52, 1.0, 36.97], [-2.68, 5.52, 36.33], [-4.57, 4.22, 35.66], [-1.6, 2.19, 35.32], [-3.5, 0.92, 34.61], [-2.73, 5.54, 34.01], [-1.92, 0.19, 33.11], [-3.59, 2.89, 33.47], [-0.84, 2.72, 32.71], [-3.91, 4.75, 32.15], [-5.43, 3.07, 31.36], [-2.93, 1.76, 30.89]], "largest_force_eV_per_A": 0.045}, "notes_on_the_results": {"known_limit": "No atom of Cu₃VSe₄ moved so far in the joined cell, so that slab may have rearranged differently there, or not at all. Against measurements of liquid metals on crystals with a gap, this method's works of separation did worse than predicting no change. They are those of ideal, clean faces, and can be many times the measured ones, above all on diamond, SiC and nitrides.", "warnings": ["Cu₃VSe₄'s bare levels, and so the dipole, are those of its partly filled plane, and may be far from a real surface's. So may the line-up, where the crystals hardly bond.", "The joined cell has rearranged, moving an atom of Cu in Cu₃VSe₄ by 2.0 Å, and another search could end elsewhere.", "Alone, the slab of Cu₃VSe₄ has rearranged, moving an atom of Cu by 3.9 Å, much as in the joined cell. Its bare levels are that slab's, and the work is measured against it.", "Alone, the slab of Pd₃S has rearranged, moving an atom of Pd by 1.2 Å. Its bare levels are that slab's, and the work is measured against it."]}, "run_times": ["structure search with the learned potential PET-MAD and D3 (168 atoms): 525 s on 16 vCPUs (Intel Xeon).", "r²SCAN+rVV10 potentials and edges of a bulk crystal in our DFT code (8 atoms): 6 s on 16 vCPUs (Intel Xeon).", "HSE06 band edges of a bulk crystal in our DFT code (8 atoms): 11 s on 16 vCPUs (Intel Xeon).", "r²SCAN+rVV10 relaxation of a slab in our DFT code, 7 runs (72 to 168 atoms): 140 to 1,657 s each on 16 vCPUs (Intel Xeon).", "r²SCAN+rVV10 single point of a slab in our DFT code, 3 runs (168 atoms): 644 to 886 s each on 60 vCPUs (Intel Xeon).", "r²SCAN+rVV10 single point of a slab in our DFT code, 4 runs (72 to 96 atoms): 56 to 282 s each on 16 vCPUs (AMD EPYC, Intel Xeon)."]}